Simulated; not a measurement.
{"property": "how strain changes a point defect's energies", "host": "α-quartz", "formula": "SiO2", "defect": "P on a site of Si paired with Sn on a site of Si", "symbol": "P_Si–Sn_Si", "method": "Plane-wave PAW DFT, in a supercell of 144 sites with one k-point away from Γ, Gaussian smearing of 0.01 eV and no symmetry, at 0 K and without vibrations, dispersion or spin–orbit coupling. Each charge starts from its own lowest site, structure and spin, which a search of many sites, rebonded shapes and random moves had found in r²SCAN and HSE06, without strain and with an older build. HSE06 relaxed the atoms to 0.005 eV/Å without strain, and to 0.01 at each strain of the series. DD-r²SCAN and r²SCAN each moved the atoms again, without strain. Each method has its own lattice and elastic constants, and its cutoff's middle is 510 eV in HSE06, 570 eV in DD-r²SCAN and 570 eV in r²SCAN. DD-r²SCAN is a dielectric-dependent global hybrid on r²SCAN, whose 41.7% of exact exchange is the inverse of r²SCAN's optical permittivity. G₀W₀ gives only the slope of the host's gap, on r²SCAN's orbitals and lattice and among 4×4×2 k-points, and warned that its gap or screening isn't converged. Each relaxed cell was searched for lower electronic states, with an open shell's net spin held. A strained one starts from the unstrained structure and magnetic order, so another form may come lower under strain. Dipoles come from the stress less the perfect supercell's, averaged over the defect's own symmetry. Charged formation energies have Kumagai and Oba's correction, with r²SCAN's static permittivity and its slope in the strain. Their dipoles take the band edge's own slope, in place of the program's estimated offset.", "known_error": "Against measurements, and as a share of their mean size, HSE06 missed the volumes of 12 dopants in Si, Ge, GaAs and diamond by 20% on average, the pressure shifts of 16 levels in Si, Ge, GaAs and InP by 19%, and the traceless dipoles of 6 defects in Si and diamond by 26%, with every clear sign right. Most of those levels' shifts are largely the band's own. No other host was checked, and so no oxide or nitride.", "definitions": "Strain and stress are positive in tension. The conventional cell's a lies along x and its b in the plane of x and y, and tensors are listed as xx, yy, zz, yz, xz and xy. The elastic dipole is minus the formation energy's slope in the strain, with the atoms' chemical potentials fixed. The relaxation volume is that energy's slope in the pressure, where 1 Å³ is 6.24 meV/GPa. It's the crystal's change of volume at a fixed number of sites. An atom's listed neighbours are only its nearest, and may leave out bonds that are over about a tenth longer. A charged defect's values depend on where its electrons go, and have the Fermi level tied to the valence band's top unless they name the conduction band. Where a strain splits either edge, dipoles and slopes take its mean, while the series takes the highest valence state and the lowest conduction one. Under biaxial strain the crystal is a film on the named plane with a free face, and under uniaxial stress a bar along the named direction with free sides, both by linear elasticity. Slopes are for the printed orientation under each equivalent plane or direction. The series takes at each sign the one that lowers the energy most, as if the defect could turn. Each charge is oriented and turned by itself, so the difference of two charges' printed slopes needn't be a level's. The values hold only for the printed form and its copies under the host's symmetry. Any form on an unlike site or along an unlike bond wasn't strained, though it can lie close in energy and have slopes of the other sign.", "notes": ["In this host relaxation volumes, and the slopes that follow from them, can depend on the supercell's size. In r²SCAN a larger supercell changed 5 of 14 tested states' relaxation volumes in this host by 12 to 26%.", "A charged state's volume from the pressure series' energies is rough in this host. A level that involves a strongly relaxed state can depend on the cell. ", "By the search it can also take the charge -1, at which it wasn't strained.", "All the methods share a supercell and k-point that needn't have the host's symmetry. Where an unpaired electron has nearly equal orbitals to choose from, that can pick one or turn the dipole."], "host_crystal": {"space_group": "P3_221", "a_b_c_Å": {"HSE06": [4.982, 4.982, 5.467], "DD-r²SCAN": [4.904, 4.904, 5.392], "r²SCAN": [4.919, 4.919, 5.416]}, "volume_per_atom_Å3": {"HSE06": 13.06, "DD-r²SCAN": 12.48, "r²SCAN": 12.61}, "bulk_modulus_GPa": {"HSE06": 32, "DD-r²SCAN": 36, "r²SCAN": 38}, "elastic_constants_in_HSE06_GPa": {"C11": 87, "C12": -3, "C13": 7, "C14": 20, "C24": -20, "C33": 94, "C44": 55, "C56": 20, "C66": 45}, "band_gap_eV": {"HSE06": 7.7, "DD-r²SCAN": 10.63, "r²SCAN": 6.61}, "gap_under_pressure_meV_per_GPa": {"HSE06": 105.0, "DD-r²SCAN": 129.0, "r²SCAN": 93.1, "G₀W₀": 77.2}, "dipole_to_add_per_unit_charge_for_the_conduction_band_in_HSE06_eV": [3.5, 3.5, 3.0, 0.0, 0.0, 0.0]}, "states": [{"charge": 1, "net_spin_μB": 0, "structure_in_HSE06": {"point_group_within_0.1_Å": "1", "in_words": "One P has 4 O at 1.52 to 1.53 Å, and lies 0.18 Å from a site of Si, which in the perfect crystal has 4 neighbours at a mean 1.61 Å. One Sn has 4 O at 1.89 to 1.97 Å, and lies on a site of Si, which in the perfect crystal has 4 neighbours at a mean 1.61 Å. The host's other largest moves are O by 0.42 Å, O by 0.34 Å and O by 0.30 Å.", "nearest_atoms_Å": ["P -0.82 1.07 -0.96", "Sn 0.77 -1.10 0.96", "O -1.67 -0.04 -1.57", "O 0.10 0.55 0.13", "O -1.76 2.11 -0.33", "O 0.02 1.69 -2.08", "O 2.46 -0.63 1.65", "O -0.43 -1.66 2.32", "O 0.76 -2.34 -0.48"]}, "Bader_charges_and_volumes_in_HSE06": "P +3.95 e and 2.6 Å³; Sn +2.64 e and 12.6 Å³; the perfect host's O -1.68 e and 18.2 Å³; the perfect host's Si +3.35 e and 2.7 Å³", "elastic_dipole_eV": {"HSE06": [2.7, -3.4, 1.0, 1.1, 0.0, -2.4], "DD-r²SCAN": [3.1, -3.2, 1.8, 1.2, 0.2, -2.5], "r²SCAN": [3.0, -2.8, 2.3, 1.0, 0.2, -2.3]}, "relaxation_volume_Å3": {"HSE06": 0.2, "DD-r²SCAN": 2.2, "r²SCAN": 3.0}, "relaxation_volume_with_the_Fermi_level_at_the_conduction_band_Å3": {"HSE06": 17.0, "DD-r²SCAN": 22.9, "r²SCAN": 17.9}, "slopes_of_the_formation_energy": {"meV_per_%_of_biaxial_strain": {"(0 0 1)": {"HSE06": 9, "DD-r²SCAN": 3, "r²SCAN": 3}}, "meV_per_%_of_strain_under_uniaxial_stress": {"[1 0 0]": {"HSE06": -24, "DD-r²SCAN": -30, "r²SCAN": -29}, "[1 1 0]": {"HSE06": 40, "DD-r²SCAN": 43, "r²SCAN": 40}, "[0 1 0]": {"HSE06": -3, "DD-r²SCAN": -9, "r²SCAN": -7}}}}, {"charge": 0, "net_spin_μB": 1, "structure_in_HSE06": {"point_group_within_0.04_Å": "1", "in_words": "One P has 4 O at 1.49 to 1.54 Å, and lies 0.33 Å from a site of Si, which in the perfect crystal has 4 neighbours at a mean 1.61 Å. One Sn has 3 O at 1.97 to 2.02 Å and 1 O at 2.19 Å, and lies 0.31 Å from a site of Si, which in the perfect crystal has 4 neighbours at a mean 1.61 Å. One O lies between the sites, with 1 P at 1.49 Å and 1 Sn at 2.19 Å. A site of O, which in the perfect crystal has 2 neighbours at a mean 1.61 Å, is empty, with 1 Sn at 1.41 Å and 1 P at 1.90 Å from its middle. A site of O, which in the perfect crystal has 2 neighbours at a mean 1.61 Å, is empty, with 1 P at 1.35 Å and 1 Si at 1.85 Å from its middle. In all, the count of empty sites is 2, and that of guests and atoms off their own sites 4. The host's other largest moves are O by 0.51 Å, O by 0.42 Å, O by 0.40 Å and O by 0.33 Å. The largest moments, in μB, are 0.48 on Sn, 0.18 on O and 0.12 on O.", "nearest_atoms_Å": ["O 0.45 0.00 0.39", "P -0.81 0.40 -0.30", "O -0.42 1.18 -1.56", "Sn 0.49 -1.58 1.90", "O -1.73 1.27 0.58", "O -1.70 -0.77 -0.76", "Si 0.45 2.52 -1.98", "O 0.66 -3.01 0.55", "O 2.38 -1.41 2.39", "O -0.50 -2.65 3.31", "O -0.47 3.10 -3.15", "O -2.68 -3.39 4.43"]}, "Bader_charges_and_volumes_in_HSE06": "P +3.93 e and 2.7 Å³; Sn +2.04 e and 18.0 Å³; O -1.51 e and 17.4 Å³", "elastic_dipole_eV": {"HSE06": [2.7, 1.2, 6.4, -3.9, 0.6, -2.2], "DD-r²SCAN": [3.0, 1.5, 7.5, -4.6, 0.3, -1.7], "r²SCAN": [3.9, 1.7, 7.1, -4.5, -0.2, -2.1]}, "relaxation_volume_Å3": {"HSE06": 16.2, "DD-r²SCAN": 16.7, "r²SCAN": 16.7}, "slopes_of_the_formation_energy": {"meV_per_%_of_biaxial_strain": {"(0 0 1)": {"HSE06": -30, "DD-r²SCAN": -33, "r²SCAN": -39}}, "meV_per_%_of_strain_under_uniaxial_stress": {"[1 0 0]": {"HSE06": -37, "DD-r²SCAN": -42, "r²SCAN": -45}, "[1 1 0]": {"HSE06": 18, "DD-r²SCAN": 18, "r²SCAN": 19}, "[0 1 0]": {"HSE06": -25, "DD-r²SCAN": -19, "r²SCAN": -23}}}}], "levels": [{"transition": "(+1/0)", "above_the_valence_band_eV": {"HSE06": 4.78, "DD-r²SCAN": 6.7, "r²SCAN": 3.9}, "growth_of_its_distance_from_the_valence_band_meV_per_GPa": {"HSE06": 100, "DD-r²SCAN": 90, "r²SCAN": 86}, "growth_of_its_distance_from_the_conduction_band_meV_per_GPa": {"HSE06": 5, "DD-r²SCAN": 39, "r²SCAN": 8}}], "agreement_of_the_methods": "Each of the defect's volumes and slopes has 3 methods. Of the 13 that aren't close to zero, they agree on every sign, and their range is a median 22% of the largest size. They agree on the order of the charges' volumes.", "series_in_HSE06": {"hydrostatic_pressure": {"volume_change_%": [-1.5, 0.0, 1.5], "pressure_GPa": [0.52, 0.0, -0.45], "band_gap_eV": [7.754, 7.702, 7.649], "charge_+1": {"change_in_formation_energy_meV": [4, 0, 4], "the_same_at_the_conduction_band_meV": [55, 0, -50], "mean_distance_from_P_to_its_4_nearest_O_Å": [1.525, 1.525, 1.525], "mean_distance_from_Sn_to_its_4_nearest_O_Å": [1.912, 1.912, 1.913]}, "charge_0": {"change_in_formation_energy_meV": [50, 0, -45], "mean_distance_from_P_to_its_4_nearest_O_Å": [1.527, 1.527, 1.528], "mean_distance_from_Sn_to_its_4_nearest_O_Å": [2.034, 2.036, 2.038]}, "(+1/0)_above_the_valence_band_eV": [4.831, 4.784, 4.736]}, "biaxial_strain_on_(0 0 1)": {"strain_%": [-2.0, -1.0, 0.0, 1.0, 2.0], "stress_GPa": [-1.82, -0.88, 0.0, 0.78, 1.53], "volume_change_per_unit_strain": 1.85, "band_gap_eV": [7.834, 7.768, 7.702, 7.633, 7.55], "rise_of_the_valence_top_beyond_its_mean_slope_meV": [-1, -1, 0, 4, 21], "charge_+1": {"change_in_formation_energy_meV": [-14, -7, 0, 12, 40], "the_same_at_the_conduction_band_meV": [118, 58, 0, -57, -112], "mean_distance_from_P_to_its_4_nearest_O_Å": [1.524, 1.525, 1.525, 1.525, 1.525], "mean_distance_from_Sn_to_its_4_nearest_O_Å": [1.911, 1.912, 1.912, 1.913, 1.913]}, "charge_0": {"change_in_formation_energy_meV": [64, 31, 0, -28, -52], "mean_distance_from_P_to_its_4_nearest_O_Å": [1.527, 1.527, 1.527, 1.528, 1.527], "mean_distance_from_Sn_to_its_4_nearest_O_Å": [2.031, 2.033, 2.036, 2.039, 2.041]}, "(+1/0)_above_the_valence_band_eV": [4.863, 4.822, 4.784, 4.745, 4.693]}, "uniaxial_stress_along_[1 0 0]_unless_another_is_named": {"strain_%": [-1.0, 0.0, 1.0], "stress_GPa": [-0.8, 0.0, 0.8], "volume_change_per_unit_strain": 0.89, "band_gap_eV": [7.733, 7.702, 7.657], "rise_of_the_valence_top_beyond_its_mean_slope_meV": [0, 0, 13], "charge_+1": {"direction": ["[1 1 0]", null, "[1 0 0]"], "change_in_formation_energy_meV": [-40, 0, -13], "the_same_at_the_conduction_band_meV": [-9, 0, -59], "mean_distance_from_P_to_its_4_nearest_O_Å": [1.525, 1.525, 1.525], "mean_distance_from_Sn_to_its_4_nearest_O_Å": [1.912, 1.912, 1.913]}, "charge_0": {"direction": ["[1 1 0]", null, "[1 0 0]"], "change_in_formation_energy_meV": [-20, 0, -36], "mean_distance_from_P_to_its_4_nearest_O_Å": [1.528, 1.527, 1.527], "mean_distance_from_Sn_to_its_4_nearest_O_Å": [2.038, 2.036, 2.038]}, "(+1/0)_above_the_valence_band_eV": [4.804, 4.784, 4.761]}}, "run_times": ["HSE06 relaxation and search for lower states of the perfect supercell, in the DFT code (144 atoms): 24 s on one H200.", "HSE06 relaxation and search for lower states, in the DFT code, 2 runs (144 atoms): 36 to 38 s each on one H100.", "HSE06 relaxations and searches for lower states under strain of the perfect supercell, in the DFT code, 2 runs (144 atoms): 36 to 37 s each on one H100.", "HSE06 relaxations and searches for lower states under strain of the perfect supercell, in the DFT code, 2 runs (144 atoms): 39 to 68 s each on one H200.", "HSE06 relaxations and searches for lower states under strain, in the DFT code, 2 runs (144 atoms): 152 to 170 s each on one H100.", "DD-r²SCAN relaxation and search for lower states of the perfect supercell, in the DFT code (144 atoms): 47 s on one H200.", "DD-r²SCAN relaxation and search for lower states, in the DFT code, 2 runs (144 atoms): 47 to 55 s each on one H100.", "r²SCAN relaxation and search for lower states of the perfect supercell, in the DFT code (144 atoms): 97 s on 8 vCPUs (AMD EPYC).", "r²SCAN relaxation and search for lower states, in the DFT code, 2 runs (144 atoms): 120 to 711 s each on 8 vCPUs (AMD EPYC 9755)."]}